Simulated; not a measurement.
{"material": "P4₂/mnm MgF₂(101) on Pbcn AlTaO₄(001)", "family": "junctions of semiconductors and insulators", "design": {"substrate": "AlTaO4", "film": "MgF2", "fit": 1}, "method": "One abrupt interface between two stoichiometric slabs in vacuum, at 0 K, with the film strained to the substrate. Indices are on the axes of each space group's standard setting. Each crystal was relaxed beforehand in r²SCAN+rVV10 in VASP. The learned potential PET-MAD ranked its faces and endings, and with D3 chose the arrangement, and but for magnetic metals and some other magnets set the film's thinning and inner displacements and each slab's far face, which DFT holds as they are. r²SCAN+rVV10 in our DFT code (PAW, 480 eV, dipole correction) relaxed up to 6 Å on each side of the interface, and the same atoms of each slab alone, for up to three pairs of endings. The values are those of the pair with the highest work of separation less the cost of its two cuts, which is the potential's less what the bare slabs gain in DFT. Band edges are those of the unstrained bulk crystals in HSE06, plus any spin–orbit shift from r²SCAN in VASP, lined up by the atoms' potentials in each slab's middle, and followed to the interface along any field there.", "check_against_measurements": {"summary": "The valence offsets were compared with published measurements on 103 pairs, whatever face was measured, and the conduction offsets on 40, many of them derived from measured gaps. They were 0.91 and 0.93 eV off (root mean square). Half of the valence offsets were within 0.38 eV, but 19 missed by over 1 eV, and the worst by 3.9 eV. Sorted afterwards, those with a face that is said to be made neutral by a partly filled plane, or with a warning of a field, did no better than predicting no change, and those with a gap of over 6 eV were about 1.2 eV off. The work and the dipole are unchecked. About a fifth of the library was added after this comparison: most of its magnets, ordered alloys and semimetals, every crystal of over 24 atoms, and those with Pr, Nd or a noble gas.", "properties": {"valence offset": {"bar": "missed, with a mean error in a change of 0.92 eV, against a bar of 0.35 and 1.76 for predicting no change", "least_change_taken_as_resolved": "0.95 eV"}, "conduction offset": {"bar": "missed, with a mean error in a change of 0.70 eV, against a bar of 0.35 and 1.42 for predicting no change", "least_change_taken_as_resolved": "0.95 eV"}}}, "warnings": ["Nothing tests how far the two crystals would react in time, or whether this interface could be grown. Other faces, endings or oxygen contents can give very different values."], "substrate": {"formula": "AlTaO4", "space_group": "Pbcn", "lattice_lengths_A": [4.462, 11.259, 4.749], "face": "(001)", "cells_in_the_ending": 1, "outer_planes_before_relaxing": "O₄, Al₂Ta₂ at 0.8 Å, O₄ at 1.6 Å, O₄ at 2.4 Å", "on_the_relaxed_bare_face": "each element's outermost atom lies at a depth of 0.0 Å for O, 0.9 Å for Al and 1.0 Å for Ta", "hse06_gap_eV": 4.98, "r2scan_rvv10_gap_without_spin_orbit_coupling_eV": 3.94, "spin_orbit_coupling_included": true, "bare_ionisation_energy_eV": 8.98, "bare_electron_affinity_eV": 4.0}, "film": {"formula": "MgF2", "space_group": "P4_2/mnm", "lattice_lengths_A": [4.586, 4.586, 3.027], "face": "(101)", "cells_in_the_ending": 1, "outer_planes_before_relaxing": "F₂, Mg₂ at 0.8 Å, F₂ at 1.5 Å, F₂ at 2.5 Å", "on_the_relaxed_bare_face": "each element's outermost atom lies at a depth of 0.0 Å for F and 0.8 Å for Mg", "note": "The lattice lengths are the unstrained crystal's, and the bare levels the strained film's.", "hse06_gap_eV": 9.63, "r2scan_rvv10_gap_without_spin_orbit_coupling_eV": 8.14, "spin_orbit_coupling_included": false, "bare_ionisation_energy_eV": 10.67, "bare_electron_affinity_eV": 1.03}, "fit": "2 cells of MgF₂(101) on 1 of AlTaO₄(001), with [010] along [100], in 50.2 Å² and 192 atoms; the film is strained by +2.5% and −2.7% in the plane and +0.4% along its normal", "values": {"valence_offset_eV": -2.5, "conduction_offset_eV": 2.15, "work_of_separation_J_per_m2": 2.15, "shortest_distance_across_A": 1.89, "interface_dipole_eV": -0.81, "alignment": "straddling (type I), with the lower conduction edge in AlTaO₄ and the higher valence edge in AlTaO₄"}, "standard_errors": {}, "definitions": {"valence_offset_eV": "The film's valence edge less the substrate's.", "conduction_offset_eV": "The film's conduction edge less the substrate's.", "work_of_separation_J_per_m2": "The energy to part the interface into two relaxed slabs, with the film still strained.", "shortest_distance_across_A": "The shortest distance between an atom of the substrate and one of the film.", "interface_dipole_eV": "How far joining raises the film's levels against the substrate's, from where a common vacuum level puts them."}, "search": ["the learned potential PET-MAD, with D3's dispersion, relaxed 32 placings, and has a work of separation of 2.19 J/m² for this one", "AlTaO₄ ends, before relaxing and in one cell of its face, in O₄, Al₂Ta₂ at 0.8 Å, O₄ at 1.6 Å, O₄ at 2.4 Å", "MgF₂ ends, before relaxing and in one cell of its face, in F₂, Mg₂ at 0.8 Å, F₂ at 1.5 Å, F₂ at 2.5 Å"], "other_endings": [], "bonding": "shortest distance across 1.89 Å (F–Al, the film's atom first); contacts within 1.17 times their covalent radii and 0.7 Å of both atoms' shortest: F–Al 4.0 per nm² at 1.89–1.91 Å, Mg–O 8.0 per nm² at 1.99–2.03 Å, F–Ta 4.0 per nm² at 2.17–2.18 Å", "structure": {"cell_A": [[4.462, 0.0, 0.0], [0.0, 11.259, 0.0], [0.0, 0.0, 51.84]], "symbols": "O O O O Al Al Ta Ta O O O O O O O O Al Al Ta Ta O O O O O O O O Al Al Ta Ta O O O O O O O O Al Al Ta Ta O O O O O O O O Al Al Ta Ta O O O O O O O O Al Al Ta Ta O O O O O O O O Al Al Ta Ta O O O O O O O O Al Al Ta Ta O O O O F F Mg Mg F F F F Mg Mg F F F F Mg Mg F F F F Mg Mg F F F F Mg Mg F F F F Mg Mg F F F F Mg Mg F F F F Mg Mg F F F F Mg Mg F F F F Mg Mg F F F F Mg Mg F F F F Mg Mg F F F F Mg Mg F F F F Mg Mg F F F F Mg Mg F F F F Mg Mg F F", "substrate_atoms": 96, "positions_from_the_learned_potential_A": [[1.12, 0.55, 6.71], [1.11, 6.17, 6.71], [1.74, 3.4, 6.57], [0.49, 9.03, 6.57], [0.09, 10.5, 7.52], [2.15, 4.87, 7.52], [0.17, 7.49, 7.58], [2.06, 1.86, 7.58], [3.33, 9.18, 8.36], [3.37, 3.55, 8.36], [3.2, 6.27, 8.19], [3.49, 0.64, 8.19], [1.21, 4.95, 9.1], [1.02, 10.58, 9.1], [1.02, 2.08, 9.13], [1.21, 7.71, 9.13], [4.44, 0.71, 9.88], [2.25, 6.34, 9.88], [4.42, 3.76, 9.93], [2.28, 9.39, 9.93], [3.24, 7.72, 10.69], [3.46, 2.09, 10.69], [3.42, 10.65, 10.74], [3.28, 5.02, 10.74], [1.04, 0.65, 11.46], [1.19, 6.28, 11.46], [1.25, 3.51, 11.49], [0.98, 9.14, 11.49], [0.0, 10.53, 12.29], [2.23, 4.9, 12.29], [0.0, 7.52, 12.29], [2.23, 1.89, 12.29], [3.45, 9.15, 13.09], [3.24, 3.52, 13.09], [3.27, 6.27, 13.11], [3.42, 0.64, 13.11], [1.19, 4.99, 13.84], [1.04, 10.62, 13.84], [1.01, 2.11, 13.86], [1.22, 7.74, 13.86], [0.0, 0.73, 14.66], [2.23, 6.36, 14.66], [0.0, 3.74, 14.66], [2.23, 9.36, 14.66], [3.24, 7.74, 15.46], [3.45, 2.11, 15.46], [3.42, 10.62, 15.49], [3.27, 4.99, 15.49], [1.04, 0.64, 16.21], [1.19, 6.27, 16.21], [1.22, 3.52, 16.24], [1.01, 9.15, 16.24], [0.0, 10.53, 17.04], [2.23, 4.9, 17.04], [0.0, 7.52, 17.04], [2.23, 1.89, 17.04], [3.45, 9.15, 17.84], [3.24, 3.52, 17.84], [3.27, 6.27, 17.86], [3.42, 0.64, 17.86], [1.19, 4.99, 18.59], [1.04, 10.62, 18.59], [1.01, 2.11, 18.61], [1.22, 7.74, 18.61], [0.0, 0.73, 19.41], [2.23, 6.36, 19.41], [0.0, 3.74, 19.41], [2.23, 9.36, 19.41], [3.24, 7.73, 20.22], [3.47, 2.11, 20.23], [3.43, 10.61, 20.24], [3.27, 4.99, 20.24], [1.05, 0.62, 20.96], [1.19, 6.26, 20.96], [1.22, 3.52, 21.0], [1.02, 9.15, 21.0], [0.03, 10.55, 21.8], [2.2, 4.9, 21.8], [0.01, 7.5, 21.77], [2.21, 1.86, 21.8], [3.44, 9.18, 22.52], [3.25, 3.55, 22.55], [3.25, 6.3, 22.6], [3.44, 0.66, 22.63], [1.22, 4.98, 23.41], [0.98, 10.59, 23.41], [1.1, 2.1, 23.38], [1.14, 7.73, 23.39], [4.46, 0.69, 24.25], [2.24, 6.37, 24.2], [4.34, 3.73, 24.08], [2.34, 9.32, 24.05], [3.14, 7.8, 24.94], [3.67, 2.17, 24.99], [3.28, 10.65, 25.0], [3.29, 5.01, 24.98], [3.58, 5.69, 45.27], [3.16, 8.51, 45.27], [2.39, 10.05, 44.47], [4.35, 7.24, 44.47], [0.92, 8.88, 43.78], [1.36, 6.06, 43.78], [3.58, 7.35, 42.68], [3.15, 10.17, 42.68], [2.23, 6.14, 41.96], [0.04, 8.96, 41.96], [0.91, 10.56, 41.18], [1.36, 7.75, 41.18], [3.6, 9.01, 40.18], [3.13, 6.2, 40.18], [2.25, 7.82, 39.41], [0.02, 10.64, 39.41], [0.9, 6.63, 38.65], [1.37, 9.44, 38.65], [3.6, 10.72, 37.64], [3.13, 7.91, 37.64], [2.25, 9.53, 36.88], [0.02, 6.71, 36.88], [0.9, 8.34, 36.12], [1.37, 5.52, 36.12], [3.6, 6.8, 35.11], [3.13, 9.61, 35.11], [2.25, 5.61, 34.34], [0.02, 8.42, 34.34], [0.9, 10.05, 33.58], [1.37, 7.23, 33.58], [3.6, 8.51, 32.57], [3.13, 5.69, 32.57], [2.25, 7.32, 31.81], [0.02, 10.13, 31.81], [0.93, 6.09, 31.01], [1.33, 8.89, 31.0], [3.53, 10.21, 30.06], [3.17, 7.4, 30.04], [2.25, 8.95, 29.21], [0.03, 6.19, 29.23], [0.97, 7.71, 28.35], [1.29, 10.53, 28.45], [3.51, 6.29, 27.51], [3.25, 9.13, 27.52], [2.28, 10.71, 26.75], [4.39, 7.81, 26.53], [1.13, 9.28, 25.85], [1.21, 6.37, 25.79], [3.58, 0.06, 45.27], [3.16, 2.88, 45.27], [2.39, 4.42, 44.47], [4.35, 1.61, 44.47], [0.92, 3.25, 43.78], [1.36, 0.43, 43.78], [3.58, 1.72, 42.68], [3.15, 4.54, 42.68], [2.23, 0.51, 41.96], [0.04, 3.33, 41.96], [0.91, 4.93, 41.18], [1.36, 2.12, 41.18], [3.6, 3.38, 40.18], [3.13, 0.57, 40.18], [2.25, 2.19, 39.41], [0.02, 5.01, 39.41], [0.9, 1.0, 38.65], [1.37, 3.81, 38.65], [3.6, 5.09, 37.64], [3.13, 2.28, 37.64], [2.25, 3.9, 36.88], [0.02, 1.09, 36.88], [0.9, 2.71, 36.12], [1.37, 11.15, 36.12], [3.6, 1.17, 35.11], [3.13, 3.98, 35.11], [2.25, 11.24, 34.34], [0.02, 2.79, 34.34], [0.9, 4.42, 33.58], [1.37, 1.6, 33.58], [3.6, 2.88, 32.57], [3.13, 0.06, 32.57], [2.25, 1.69, 31.81], [0.02, 4.5, 31.81], [0.93, 0.45, 31.03], [1.34, 3.27, 31.04], [3.56, 4.61, 30.06], [3.2, 1.79, 30.08], [2.26, 3.36, 29.3], [0.01, 0.52, 29.29], [1.0, 2.06, 28.49], [1.3, 4.89, 28.46], [3.46, 0.7, 27.62], [3.23, 3.46, 27.59], [2.3, 4.97, 26.74], [0.01, 2.19, 26.8], [1.04, 3.67, 25.94], [1.04, 0.72, 25.86]], "relaxed_positions_A": [[1.12, 0.55, 6.71], [1.11, 6.17, 6.71], [1.74, 3.4, 6.57], [0.49, 9.03, 6.57], [0.09, 10.5, 7.52], [2.15, 4.87, 7.52], [0.17, 7.49, 7.58], [2.06, 1.86, 7.58], [3.33, 9.18, 8.36], [3.37, 3.55, 8.36], [3.2, 6.27, 8.19], [3.49, 0.64, 8.19], [1.21, 4.95, 9.1], [1.02, 10.58, 9.1], [1.02, 2.08, 9.13], [1.21, 7.71, 9.13], [4.44, 0.71, 9.88], [2.25, 6.34, 9.88], [4.42, 3.76, 9.93], [2.28, 9.39, 9.93], [3.24, 7.72, 10.69], [3.46, 2.09, 10.69], [3.42, 10.65, 10.74], [3.28, 5.02, 10.74], [1.04, 0.65, 11.46], [1.19, 6.28, 11.46], [1.25, 3.51, 11.49], [0.98, 9.14, 11.49], [0.0, 10.53, 12.29], [2.23, 4.9, 12.29], [0.0, 7.52, 12.29], [2.23, 1.89, 12.29], [3.45, 9.15, 13.09], [3.24, 3.52, 13.09], [3.27, 6.27, 13.11], [3.42, 0.64, 13.11], [1.19, 4.99, 13.84], [1.04, 10.62, 13.84], [1.01, 2.11, 13.86], [1.22, 7.74, 13.86], [0.0, 0.73, 14.66], [2.23, 6.36, 14.66], [0.0, 3.74, 14.66], [2.23, 9.36, 14.66], [3.24, 7.74, 15.46], [3.45, 2.11, 15.46], [3.42, 10.62, 15.49], [3.27, 4.99, 15.49], [1.04, 0.64, 16.21], [1.19, 6.27, 16.21], [1.22, 3.52, 16.24], [1.01, 9.15, 16.24], [0.0, 10.53, 17.04], [2.23, 4.9, 17.04], [0.0, 7.52, 17.04], [2.23, 1.89, 17.04], [3.45, 9.15, 17.84], [3.24, 3.52, 17.84], [3.27, 6.27, 17.86], [3.42, 0.64, 17.86], [1.19, 4.99, 18.59], [1.04, 10.62, 18.59], [1.01, 2.11, 18.61], [1.22, 7.74, 18.61], [0.0, 0.73, 19.41], [2.23, 6.36, 19.41], [0.0, 3.74, 19.41], [2.23, 9.36, 19.41], [3.24, 7.74, 20.21], [3.46, 2.11, 20.22], [3.43, 10.61, 20.24], [3.27, 4.99, 20.24], [1.05, 0.62, 20.96], [1.19, 6.26, 20.96], [1.22, 3.52, 21.0], [1.02, 9.15, 21.0], [0.03, 10.55, 21.8], [2.2, 4.91, 21.8], [0.01, 7.49, 21.77], [2.21, 1.86, 21.8], [3.44, 9.18, 22.52], [3.25, 3.55, 22.55], [3.25, 6.29, 22.61], [3.44, 0.66, 22.63], [1.22, 4.99, 23.4], [0.98, 10.59, 23.41], [1.1, 2.11, 23.38], [1.14, 7.73, 23.38], [4.46, 0.69, 24.25], [2.23, 6.37, 24.21], [4.34, 3.73, 24.09], [2.35, 9.32, 24.05], [3.14, 7.8, 24.94], [3.66, 2.17, 24.99], [3.28, 10.65, 25.0], [3.28, 5.01, 24.99], [3.57, 5.69, 45.29], [3.16, 8.5, 45.29], [2.39, 10.05, 44.49], [4.35, 7.23, 44.49], [0.91, 8.87, 43.8], [1.35, 6.06, 43.8], [3.58, 7.35, 42.7], [3.15, 10.17, 42.7], [2.23, 6.14, 41.98], [0.04, 8.95, 41.98], [0.91, 10.56, 41.2], [1.36, 7.74, 41.2], [3.6, 9.01, 40.19], [3.13, 6.19, 40.19], [2.25, 7.82, 39.43], [0.02, 10.63, 39.43], [0.9, 6.63, 38.67], [1.37, 9.44, 38.67], [3.6, 10.72, 37.66], [3.13, 7.9, 37.66], [2.25, 9.52, 36.89], [0.02, 6.71, 36.89], [0.9, 8.33, 36.13], [1.37, 5.52, 36.13], [3.6, 6.79, 35.12], [3.13, 9.61, 35.12], [2.25, 5.6, 34.36], [0.02, 8.42, 34.36], [0.9, 10.04, 33.6], [1.37, 7.23, 33.6], [3.6, 8.5, 32.59], [3.13, 5.69, 32.59], [2.25, 7.31, 31.82], [0.02, 10.13, 31.82], [0.93, 6.09, 31.02], [1.33, 8.89, 31.01], [3.54, 10.21, 30.07], [3.17, 7.4, 30.05], [2.24, 8.95, 29.22], [0.03, 6.19, 29.24], [0.97, 7.71, 28.35], [1.29, 10.53, 28.46], [3.51, 6.29, 27.52], [3.25, 9.13, 27.52], [2.28, 10.7, 26.76], [4.39, 7.81, 26.54], [1.14, 9.27, 25.85], [1.21, 6.37, 25.79], [3.57, 0.06, 45.29], [3.16, 2.87, 45.29], [2.39, 4.42, 44.49], [4.35, 1.6, 44.49], [0.91, 3.24, 43.8], [1.35, 0.43, 43.8], [3.58, 1.72, 42.7], [3.15, 4.54, 42.7], [2.23, 0.51, 41.98], [0.04, 3.32, 41.98], [0.91, 4.93, 41.2], [1.36, 2.11, 41.2], [3.6, 3.38, 40.19], [3.13, 0.56, 40.19], [2.25, 2.19, 39.43], [0.02, 5.0, 39.43], [0.9, 1.0, 38.67], [1.37, 3.81, 38.67], [3.6, 5.09, 37.66], [3.13, 2.27, 37.66], [2.25, 3.9, 36.89], [0.02, 1.08, 36.89], [0.9, 2.7, 36.13], [1.37, 11.15, 36.13], [3.6, 1.16, 35.12], [3.13, 3.98, 35.12], [2.25, 11.23, 34.36], [0.02, 2.79, 34.36], [0.9, 4.41, 33.6], [1.37, 1.6, 33.6], [3.6, 2.87, 32.59], [3.13, 0.06, 32.59], [2.25, 1.68, 31.82], [0.02, 4.5, 31.82], [0.93, 0.45, 31.05], [1.34, 3.27, 31.05], [3.56, 4.6, 30.07], [3.19, 1.78, 30.09], [2.26, 3.35, 29.3], [0.01, 0.51, 29.3], [0.99, 2.06, 28.49], [1.3, 4.89, 28.47], [3.47, 0.7, 27.62], [3.23, 3.46, 27.59], [2.3, 4.97, 26.75], [0.0, 2.19, 26.8], [1.03, 3.67, 25.94], [1.04, 0.72, 25.85]], "largest_force_eV_per_A": 0.07}, "run_times": ["structure search with the learned potential PET-MAD and D3 (192 atoms): 429 s on 16 vCPUs (AMD EPYC).", "r²SCAN+rVV10 potentials and edges of a bulk crystal in our DFT code, 2 runs (6 to 24 atoms): 3 to 7 s each on 16 vCPUs (AMD EPYC).", "HSE06 band edges of a bulk crystal in our DFT code (24 atoms): 12 s on 60 vCPUs (AMD EPYC).", "HSE06 band edges of a bulk crystal in our DFT code (6 atoms): 5 s on 16 vCPUs (Intel Xeon).", "r²SCAN+rVV10 relaxation of a slab in our DFT code, 3 runs (96 to 192 atoms): 89 to 364 s each on 16 vCPUs (AMD EPYC, Intel Xeon).", "r²SCAN+rVV10 single point of a slab in our DFT code, 3 runs (96 to 192 atoms): 36 to 216 s each on 16 vCPUs (AMD EPYC)."]}